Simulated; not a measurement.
{"property": "nucleation of a metal on a surface: a small cluster, flat against heaped", "metal": "Ag", "atoms": 5, "substrate": "bare RuAl(110)", "series": ["Ag clusters on bare RuAl(110), by the number of atoms", "Clusters of 5 atoms on bare RuAl(110), by the metal", "Clusters of 5 Ag atoms, by the substrate"], "slab": "The slab was cut from the bulk crystal, with 4 atomic layers. The lowest 2 are held at the bulk's places. Its cell has 64 atoms. In r²SCAN+rVV10 this slab is slightly lower with weak magnetic moments, which may be an artefact of the functional.", "method": "Plane-wave PAW DFT, with a dipole correction, a 3×3 k-mesh and 0.15 eV of Gaussian smearing, from which the energies are extrapolated to none. PBEsol (cutoff 420 eV) chose the structures. r²SCAN+rVV10 (450 eV) and RPBE (420 eV) relaxed those again wherever they give a value, with no wider search. All are on r²SCAN+rVV10's lattice. In the DFT code each final energy had a search for lower electronic states with collinear spins, which doesn't try every magnetic order. There is no spin–orbit, zero-point or thermal term, and no vibrations were calculated. The free atom is in each method's lowest state, which needn't be the real atom's.", "search": "The learned potentials PET-MAD-S v1.6.0 and PET-OMat-S v1.0.0 (with D3) and a third one relaxed 470 random, grown and altered starts, and any that split or came within 4.3 Å of its periodic image was dropped. PBEsol at 420 eV on a 2×2 k-mesh shifted off Γ began to relax 23 of their low structures, and went on with 5, of which 3 had the full settings. A potential also chose some of the relaxations' steps, but every structure here ends on DFT's own forces (at most 0.06 eV/Å, or 0.08 in the other relaxed methods).", "definitions": "A cluster is heaped if an atom sits on top of others, or stands over 1.2 Å above one and clearly further from the slab, so an upright one counts. Any other is called flat, and can be tilted, puckered or even three-dimensional. Either may be a saddle. One under which a bond of the slab has parted counts apart, as reacted. Reactions, alloying and defects weren't searched for. But for their difference, the energies are of the lower of flat and heaped, and a positive binding is a gain.", "known_errors": "This method missed our own marks against measurements. In r²SCAN+rVV10, dimers' binding on metals had a median error of 47% (0.09 eV; always guessing the measured median gives 34%), too strong in 6 of 14, with the right sign in 10 of 11 changes over 0.1 eV. Lone atoms' binding, nearly all on metals, had a median error of 26% (0.53 eV; always guessing the measured median gives 15%), too strong in 21 of 26, with the right sign in 48 of 62 changes over 0.1 eV. Whether the flat cluster of six is the lower gave the observed wetting in 50 of 59 pairs, and wrongly said 'wets' in 9 and 'does not wet' in 0, while guessing that metals alone are wetted gets 50. No nitride, silica or passivated face was among these. A search of twice the effort from another seed, on 25 random pairs of this sort, ended over 0.1 eV lower for 8 of 129 structures and as much higher for 1 (by at most 1.2 eV, or 11% of that one's binding against free atoms). It found 6 forms that the first hadn't, and missed 3. With a denser mesh (and a metal one layer thicker) or a wider sheet, the binding per atom of 12 clusters of four against free atoms moved by at most 0.09 eV (2%). Heaped less flat moved by at most 0.11 eV (10% of its mean size), but for one case whose new search missed the lowest heap, by 2.0 eV.", "doubts": ["Some of these results are doubtful; see the notes after them."], "energies_eV": {"heaped less flat, for the whole cluster (positive if flat is lower)": {"PBEsol": 0.53, "r²SCAN+rVV10": 0.62, "RPBE": 0.37}, "binding per atom, against lone adatoms": {"PBEsol": 0.27, "r²SCAN+rVV10": 0.3, "RPBE": 0.14}, "binding of the last atom, against a lone adatom": {"PBEsol": 0.42, "r²SCAN+rVV10": 0.46, "RPBE": 0.24}, "energy per atom over the bulk metal": {"PBEsol": 0.02, "r²SCAN+rVV10": 0.09, "RPBE": -0.12}, "binding per atom, against free atoms": {"PBEsol": 3.06, "r²SCAN+rVV10": 3.08, "RPBE": 2.13}, "binding against two clusters, of 3 and 2 atoms": {"PBEsol": 0.58, "r²SCAN+rVV10": 0.62, "RPBE": 0.26}}, "agreement_on_the_sign": {"heaped less flat, for the whole cluster (positive if flat is lower)": "all 3 methods agree", "binding per atom, against lone adatoms": "all 3 methods agree"}, "structures_in_PBEsol": {"surface_cell_ang": [[11.91, 0.0], [-5.95, 8.42]], "flat": {"shape": "planar", "raised_atoms": 0, "distances_between_neighbours_ang": [2.83, 2.84, 2.85, 2.85, 2.86, 2.87, 2.91], "each_atom's_nearest_in_the_slab_ang": ["Al 2.59, Al 2.62, Ru 2.89, Ru 2.90", "Ru 2.70, Ru 2.76, Al 2.80", "Al 2.63, Al 2.64, Ru 2.90, Ru 2.94", "Ru 2.64, Ru 2.76, Al 2.88", "Ru 2.71, Ru 2.73, Al 2.82"], "heights_over_the_clean_slab's_highest_atom_but_H_ang": [2.03, 2.23, 2.07, 2.24, 2.25], "largest_move_of_a_slab_atom_but_H_ang": 0.14, "bader_charge_e": -0.95, "atoms'_Hirshfeld_moments_muB": [0.0, 0.0, 0.0, 0.0, 0.0], "moment_of_the_cell_muB": 0.0, "work_function_eV": 4.17, "binding_within_the_cluster_lifted_off_and_frozen_eV": 6.87, "binding_of_that_frozen_cluster_to_the_slab_eV": 8.45, "distance_to_its_periodic_image_ang": 4.7, "atoms_from_its_middle_ang": ["Ag 2.03 0.46 -0.13", "Ag 0.57 -1.97 0.07", "Ag -0.85 0.50 -0.10", "Ag -2.34 -1.92 0.08", "Ag 0.60 2.93 0.08"], "nearest_slab_atoms_ang": ["Al 0.60 0.44 -2.30", "Al 3.66 0.50 -2.18", "Al -2.45 0.49 -2.18", "Ru -0.94 -1.62 -2.14", "Ru -0.91 2.55 -2.15", "Ru 2.12 2.55 -2.15", "Ru -3.88 -1.66 -2.20", "Ru 2.19 -1.62 -2.14", "Al 0.63 -3.68 -2.15", "Al 0.60 4.66 -2.14", "Al -2.38 -3.78 -2.12"]}, "heaped": {"shape": "three-dimensional", "raised_atoms": 1, "distances_between_neighbours_ang": [2.73, 2.73, 2.74, 2.74, 2.88, 2.88, 2.89, 2.89], "each_atom's_nearest_in_the_slab_ang": ["Al 2.65, Ru 2.72, Ru 2.76", "Al 2.65, Ru 2.72, Ru 2.76", "Al 2.65, Ru 2.72, Ru 2.76", "Al 2.65, Ru 2.72, Ru 2.76", "Al 4.31"], "heights_over_the_clean_slab's_highest_atom_but_H_ang": [2.17, 2.17, 2.17, 2.17, 3.99], "largest_move_of_a_slab_atom_but_H_ang": 0.07, "bader_charge_e": -0.69, "atoms'_Hirshfeld_moments_muB": [0.0, 0.0, 0.0, 0.0, 0.0], "moment_of_the_cell_muB": 0.0, "work_function_eV": 4.3, "binding_within_the_cluster_lifted_off_and_frozen_eV": 6.49, "binding_of_that_frozen_cluster_to_the_slab_eV": 8.29, "distance_to_its_periodic_image_ang": 6.3, "atoms_from_its_middle_ang": ["Ag -1.44 -1.45 -0.36", "Ag 1.44 1.45 -0.36", "Ag 1.44 -1.44 -0.36", "Ag -1.44 1.44 -0.36", "Ag 0.00 0.00 1.46"], "nearest_slab_atoms_ang": ["Al 1.50 0.00 -2.59", "Al -1.49 0.00 -2.59", "Ru 0.00 -2.17 -2.55", "Ru 0.00 2.17 -2.55", "Ru -2.99 2.12 -2.55", "Ru 2.99 -2.12 -2.55", "Ru -2.99 -2.12 -2.55", "Ru 2.99 2.12 -2.55"]}}, "lone_adatom": {"binding_against_the_free_atom_eV": {"PBEsol": 2.79, "r²SCAN+rVV10": 2.78, "RPBE": 2.0}, "in_PBEsol": {"each_atom's_nearest_in_the_slab_ang": ["Ru 2.65, Ru 2.65, Al 2.88"], "heights_over_the_clean_slab's_highest_atom_but_H_ang": [2.16], "largest_move_of_a_slab_atom_but_H_ang": 0.04, "bader_charge_e": -0.1, "atoms'_Hirshfeld_moments_muB": [0.0], "moment_of_the_cell_muB": 0.0, "work_function_eV": 4.45}}, "free_atom's_unpaired_electrons": {"PBEsol": 1.0, "r²SCAN+rVV10": 1.0, "RPBE": 1.0}, "bulk_metal_cohesive_energy_eV": {"PBEsol": 3.09, "r²SCAN+rVV10": 3.17, "RPBE": 2.02}, "clean_slab_in_PBEsol": {"work_function_eV": 4.78}, "other_runs": "Those of the lone adatom, the clean slab and the other references are in this pair's record of two atoms, and each smaller cluster's in its own.", "notes_on_the_results": {"doubts": ["The program questioned the state or energy of the flat cluster of 4 in r²SCAN+rVV10 (lower_energy_magnetic_state), the flat cluster in r²SCAN+rVV10 (lower_energy_magnetic_state) and the clean slab in r²SCAN+rVV10 (lower_energy_magnetic_state).", "The clean slab is magnetic in r²SCAN+rVV10, which may be an artefact, and the energies there include whatever of that magnetism the metal quenches."]}, "run_times": ["relaxations with a learned potential, and not DFT, 5 runs (69 atoms): 1 to 13 s each on one shared H100.", "search for a cluster's structures on the learned potential PET-MAD-S v1.6.0 (69 atoms): 347 s on 8 vCPUs (AMD EPYC).", "search for a cluster's structures on the learned potential PET-OMat-S v1.0.0 (69 atoms): 264 s on 8 vCPUs (AMD EPYC).", "PBEsol points of a first look at a cluster, in the DFT code, 10 runs (69 atoms): 9 to 15 s each on one H100.", "PBEsol points of a first look at a cluster (first steps chosen on PET-MAD-S v1.6.0, corrected to them), in the DFT code, 9 runs (69 atoms): 16 to 23 s each on one H100.", "PBEsol points of a first look at a cluster (first steps chosen on PET-OMat-S v1.0.0, corrected to them), in the DFT code, 4 runs (69 atoms): 17 to 18 s each on one H100.", "PBEsol points that relax a cluster, with the search for lower states (first steps chosen on PET-OMat-S v1.0.0, corrected to them), in the DFT code, 2 runs (69 atoms): 25 to 28 s each on one H100.", "PBEsol points that relax a cluster, with the search for lower states, in the DFT code (69 atoms): 18 s on one H100.", "r²SCAN+rVV10 points that relax a cluster, with the search for lower states (first steps chosen on PET-OMat-S v1.0.0, corrected to them), in the DFT code, 2 runs (69 atoms): 32 s each on one H100.", "RPBE points that relax a cluster, with the search for lower states (first steps chosen on PET-OMat-S v1.0.0, corrected to them), in the DFT code, 2 runs (69 atoms): 27 to 48 s each on one H100.", "PBEsol single points of a cluster lifted off its slab, with the search for lower states, in the DFT code, 2 runs (5 atoms): 9 to 11 s each on one H100."]}